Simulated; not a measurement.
{"formula": "BiSbO3", "space_group": "Pnnm", "property": "band gap", "method": {"name": "HSE06, without phonons or spin–orbit coupling, but for the values that name the coupling", "program": "dft", "known_error": "In our tests on 56 compounds of Tl, Pb or Bi, HSE06 without spin–orbit coupling missed the measured gap by 0.5 eV on average, and was usually too wide."}, "notes": ["HSE06's band edges were sought on its k-mesh, at points where the ground state's bands lie at or near their edges, and where its own levels pointed to a narrower gap. So a place that symmetry doesn't fix is usually taken from those bands, and is only rough.", "The change that spin–orbit coupling makes to the gap is from HSE06 made self-consistent with it.", "In our tests on 16 gaps under 4 eV, HSE06 with the coupling was 0.2 eV narrower than measured on average, and it can be 1 eV narrower in an ionic crystal.", "Coordinates of k are in the reciprocal axes of the conventional cell."], "caution": "The crystal's structure or ground state is in some doubt; see the notes after the results.", "structure": {"cell": {"a": 5.78, "b": 14.2, "c": 4.263}, "sites": [["Bi", "4g", 0.237, 0.0923, 0], ["Sb", "4g", 0.1883, 0.3554, 0], ["O", "4g", 0.0896, 0.2257, 0], ["O", "4g", 0.1383, 0.5984, 0], ["O", "4g", 0.4032, 0.8751, 0]], "relaxed_in": "r²SCAN+rVV10", "starting_structure": "a guess, made by putting other elements into another crystal's structure, and relaxing or resizing it with learned potentials"}, "values": {"band_gap_eV": 3.8, "gap_type": "direct", "valence_top_at": "near k = (0.4, 0, 0.38)", "conduction_bottom_at": "near k = (0.4, 0, 0.38)", "least_direct_gap_eV": 3.8, "band_gap_with_spin_orbit_eV": 3.48, "gap_type_with_spin_orbit": "indirect, but nearly direct", "least_direct_gap_with_spin_orbit_eV": 3.5}, "ground_state": {"method": "r²SCAN+rVV10", "program": "dft", "energy_above_hull_meV_per_atom": 89, "band_gap_eV": 3.18, "band_gap_with_spin_orbit_eV": 2.87, "magnetic_order": "none"}, "notes_on_the_results": {"notes": ["The remaining notes are on the crystal's structure and ground state.", "The crystal's relaxation began in space group P2_1/c with 20 atoms in the primitive cell, and ended within 0.03 Å of the higher symmetry of space group Pnnm.", "Learned potentials relaxed some other structures of this formula and put them higher, and DFT didn't calculate them, so one may still be lower."]}, "run_times": {"this_property": ["HSE06 single point with band energies, 2 runs (20 atoms): 21 s (12 k-points, bands at 4 k-points) and 34 s (18 k-points, bands at 9 k-points) on 16 vCPUs (AMD EPYC).", "HSE06+SOC single point with band energies (20 atoms, 12 k-points, bands at 4 k-points): 1.9 min on 32 vCPUs (AMD EPYC).", "Together these used 74 vCPU-minutes."]}}